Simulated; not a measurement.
{"material": "amorphous Si₈₁Mg₁₉ oxynitride with 18% N", "family": "silicate, aluminate and oxynitride glasses", "design": {"Al": 0, "Mg": 19, "Sr": 0, "La": 0, "Y": 0, "Sc": 0, "Ta": 0, "Ti": 0, "nitrogen": 18}, "nominal_atomic_percent": {"Si": 30.45, "Mg": 7.14, "O": 51.18, "N": 11.23}, "method": "One small cell of this glass, which a learned potential quenched from the melt. r²SCAN in the DFT code relaxed the atoms without spin, in a cell whose volume the potential had set, and HSE06 was run on the result. A gap lies between a cell's highest filled and lowest empty levels at Γ, so tail and defect states count. The formation energy is from the elements' crystals and O₂ and N₂ molecules, with no correction. The quench is many orders of magnitude faster than any real melt's, and the glass has no hydrogen or pores, so a deposited film may be denser or lighter. This composition may crystallise, unmix or lose nitrogen when it is really melted.", "check_against_measurements": "None of these values has been checked against measurements.", "atoms_in_the_cell": {"Mg": 6, "N": 8, "O": 40, "Si": 23}, "shows_crystalline_order": false, "formation_energy_ev_per_atom": -2.534, "r2scan_gap_ev": 3.496, "hse06_gap_ev": 4.441, "relaxation": {"converged": true, "steps": 6, "energy_change_ev": -0.088, "largest_force_left_ev_per_angstrom": 0.048}, "structure_from_the_learned_potential": {"cubic_cell_side_angstrom": 10.042, "positions_angstrom": {"Mg": [[4.947, 1.366, 9.446], [3.843, 9.387, 7.749], [0.047, 1.337, 6.189], [7.7, 2.459, 8.943], [1.951, 6.64, 6.337], [1.391, 3.855, 8.04]], "N": [[7.956, 0.776, 2.701], [7.66, 6.773, 8.381], [8.349, 5.71, 3.569], [0.822, 1.947, 2.481], [2.958, 5.129, 7.587], [8.943, 3.41, 2.362], [9.633, 7.704, 9.561], [4.362, 4.244, 0.374]], "O": [[2.939, 1.315, 1.063], [7.108, 8.169, 2.808], [9.932, 4.966, 8.468], [3.782, 1.364, 7.843], [5.605, 0.585, 3.948], [5.681, 5.204, 6.86], [7.866, 9.299, 7.786], [4.1, 3.268, 5.899], [2.906, 7.696, 7.761], [6.348, 2.332, 0.422], [5.89, 6.429, 4.212], [10.027, 7.041, 6.922], [3.762, 6.173, 2.545], [6.592, 4.648, 1.827], [1.339, 0.279, 9.245], [2.311, 4.053, 1.807], [1.228, 2.78, 9.832], [8.048, 7.831, 5.22], [5.036, 6.619, 8.883], [9.604, 2.578, 4.865], [0.508, 7.148, 4.539], [9.489, 8.907, 1.898], [4.118, 8.351, 4.269], [0.109, 9.489, 5.827], [3.984, 9.6, 9.683], [6.427, 1.33, 7.992], [0.831, 4.678, 3.848], [2.695, 6.232, 0.103], [3.42, 0.653, 5.427], [7.37, 9.068, 0.365], [9.151, 1.364, 0.375], [9.47, 1.909, 8.022], [0.511, 6.552, 1.955], [6.885, 3.033, 3.955], [3.607, 5.901, 5.205], [1.718, 2.402, 6.669], [6.755, 4.409, 9.147], [1.846, 8.712, 1.086], [7.533, 0.904, 5.582], [5.493, 9.431, 6.357]], "Si": [[3.349, 5.203, 1.237], [0.185, 3.197, 3.574], [6.871, 0.229, 6.931], [5.933, 3.904, 0.523], [0.303, 1.508, 9.29], [4.654, 9.758, 4.913], [1.914, 2.578, 1.332], [8.031, 8.32, 9.102], [6.296, 5.763, 8.291], [4.329, 6.732, 3.955], [0.406, 7.907, 1.035], [4.141, 4.816, 6.412], [3.4, 6.403, 8.673], [7.043, 1.389, 4.059], [3.241, 1.967, 6.468], [0.021, 6.021, 3.415], [2.557, 9.924, 0.284], [9.174, 1.775, 1.969], [9.625, 8.036, 5.634], [7.91, 9.258, 1.93], [7.354, 7.043, 3.958], [9.392, 6.428, 8.366], [7.611, 4.198, 2.996]]}}, "structure_relaxed_by_dft": {"cubic_cell_side_angstrom": 10.042, "positions_angstrom": {"Mg": [[4.901, 1.448, 9.464], [3.809, 9.408, 7.764], [0.047, 1.33, 6.168], [7.693, 2.469, 8.942], [1.961, 6.622, 6.335], [1.402, 3.85, 8.056]], "N": [[7.958, 0.778, 2.7], [7.669, 6.764, 8.382], [8.359, 5.702, 3.58], [0.811, 1.959, 2.469], [2.967, 5.123, 7.578], [8.928, 3.421, 2.344], [9.632, 7.721, 9.556], [4.374, 4.201, 0.361]], "O": [[2.951, 1.334, 1.037], [7.122, 8.171, 2.829], [9.948, 4.964, 8.517], [3.773, 1.373, 7.84], [5.596, 0.602, 3.949], [5.688, 5.168, 6.866], [7.821, 9.311, 7.808], [4.092, 3.254, 5.876], [2.892, 7.698, 7.771], [6.377, 2.35, 0.433], [5.909, 6.429, 4.231], [10.04, 7.009, 6.934], [3.803, 6.155, 2.539], [6.574, 4.674, 1.845], [1.341, 0.267, 9.24], [2.295, 4.065, 1.792], [1.218, 2.763, 9.822], [8.077, 7.817, 5.223], [5.036, 6.611, 8.873], [9.604, 2.557, 4.833], [0.515, 7.139, 4.547], [9.49, 8.919, 1.893], [4.131, 8.347, 4.274], [0.142, 9.464, 5.866], [3.987, 9.601, 9.684], [6.407, 1.38, 7.974], [0.832, 4.673, 3.845], [2.709, 6.228, 0.096], [3.388, 0.636, 5.421], [7.356, 9.046, 0.385], [9.136, 1.365, 0.361], [9.467, 1.898, 8.011], [0.482, 6.566, 1.948], [6.875, 3.028, 3.947], [3.625, 5.9, 5.199], [1.708, 2.401, 6.659], [6.772, 4.425, 9.163], [1.856, 8.708, 1.083], [7.53, 0.887, 5.584], [5.466, 9.466, 6.365]], "Si": [[3.375, 5.182, 1.218], [0.167, 3.206, 3.546], [6.843, 0.258, 6.939], [5.952, 3.909, 0.538], [0.297, 1.494, 9.279], [4.643, 9.772, 4.91], [1.906, 2.58, 1.32], [8.019, 8.316, 9.114], [6.298, 5.757, 8.291], [4.348, 6.723, 3.95], [0.409, 7.927, 1.028], [4.153, 4.791, 6.408], [3.407, 6.402, 8.662], [7.048, 1.394, 4.062], [3.234, 1.964, 6.457], [0.032, 6.018, 3.415], [2.563, 9.93, 0.287], [9.163, 1.784, 1.952], [9.639, 8.02, 5.661], [7.913, 9.258, 1.938], [7.376, 7.039, 3.97], [9.398, 6.423, 8.385], [7.601, 4.204, 2.989]]}}, "run_times": ["a learned potential's quench at 7 K/ps in LAMMPS, 4 melts to a run, 4 runs (397 to 404 atoms): 4,763 to 5,815 s each on 4 vCPUs (AMD EPYC).", "a learned potential's quench of 6 small cells in LAMMPS (77 atoms): 238 s on 4 vCPUs (AMD EPYC).", "r²SCAN relaxation, 6 runs (77 to 83 atoms): 16 to 68 s each on 16 vCPUs (AMD EPYC, Intel Xeon).", "r²SCAN single point, 6 runs (77 to 83 atoms): 7 to 10 s each on 16 vCPUs (AMD EPYC).", "HSE06 single point, 6 runs (77 to 83 atoms): 14 to 21 s each on 16 vCPUs (AMD EPYC)."]}